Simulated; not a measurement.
{"material": "amorphous As₂₇Si₅S₅₅.₈Te₁₂.₂", "family": "chalcogenide glasses", "design": {"Ge": 0, "As": 27, "Sb": 0, "Si": 5, "Ga": 0, "chalcogens": {"S": 82, "Te": 18}}, "nominal_atomic_percent": {"As": 27, "Si": 5, "S": 55.76, "Te": 12.24}, "method": "One small cell of this glass, which a learned potential quenched from the melt. r²SCAN-D3 in the DFT code relaxed the atoms without spin, in a cell whose volume the potential had set, and HSE06 was run on the result. A gap lies between a cell's highest filled and lowest empty levels at Γ. The gap without tail states leaves about four orbitals per hundred atoms out of each band. The formation energy is from the elements' crystals, with no correction. The quench is many orders of magnitude faster than any real melt's, and the glass has no hydrogen or pores, so a deposited film may be denser or lighter. This composition may crystallise or unmix when it is really melted. In tests r²SCAN-D3 lowered the potential's resting cells by 20 to 75 meV/atom, so the potential's structures are approximate.", "check_against_measurements": "None of these values has been checked against measurements.", "atoms_in_the_cell": {"As": 22, "S": 46, "Si": 4, "Te": 10}, "shows_crystalline_order": false, "formation_energy_ev_per_atom": -0.115, "r2scan_gap_ev": 0.842, "r2scan_gap_without_tail_states_ev": 1.67, "hse06_gap_ev": 1.313, "hse06_gap_without_tail_states_ev": 2.221, "relaxation": {"converged": true, "steps": 19, "energy_change_ev": -1.815, "largest_force_left_ev_per_angstrom": 0.041}, "structure_from_the_learned_potential": {"cubic_cell_side_angstrom": 13.298, "positions_angstrom": {"As": [[2.437, 7.566, 0.245], [3.764, 4.485, 1.475], [2.222, 1.293, 10.609], [6.327, 8.241, 4.373], [12.455, 11.529, 0.926], [3.167, 1.052, 4.015], [9.814, 8.233, 4.644], [7.146, 10.975, 8.924], [5.937, 0.853, 6.227], [11.46, 8.091, 1.407], [9.829, 7.38, 12.097], [7.789, 12.877, 4.024], [1.855, 0.672, 0.732], [11.954, 3.103, 0.514], [1.609, 11.405, 6.933], [10.89, 3.235, 5.451], [12.9, 9.077, 5.594], [3.962, 10.381, 0.058], [10.492, 6.243, 7.542], [5.635, 4.9, 10.213], [9.049, 12.272, 0.733], [6.091, 7.967, 9.953]], "S": [[12.787, 10.697, 7.19], [8.371, 10.094, 10.702], [11.348, 9.879, 4.161], [5.743, 3.612, 8.359], [9.486, 8.873, 0.461], [3.829, 5.701, 3.431], [7.369, 12.403, 6.214], [10.157, 4.319, 10.428], [2.572, 3.517, 10.162], [8.1, 9.677, 4.429], [5.951, 3.845, 1.724], [3.172, 12.903, 2.271], [3.066, 8.947, 11.833], [4.176, 12.921, 5.444], [9.926, 1.488, 8.096], [7.043, 6.64, 5.908], [10.988, 8.631, 10.533], [10.158, 8.386, 6.918], [3.772, 0.729, 9.023], [10.873, 12.196, 12.695], [7.5, 6.196, 9.89], [9.126, 2.972, 6.879], [4.378, 6.595, 9.359], [6.852, 4.787, 5.008], [11.122, 5.51, 5.503], [6.761, 1.594, 4.239], [5.33, 11.277, 10.335], [3.252, 9.059, 1.772], [6.942, 7.125, 2.504], [0.404, 7.229, 2.935], [12.172, 1.373, 2.019], [8.842, 1.204, 1.213], [10.022, 0.042, 4.334], [6.582, 8.985, 7.965], [4.18, 6.12, 13.247], [0.652, 4.095, 0.965], [11.479, 6.348, 13.26], [7.402, 12.825, 12.549], [8.444, 1.113, 9.402], [12.634, 1.944, 11.996], [2.923, 3.266, 6.63], [6.158, 9.668, 0.106], [12.942, 9.391, 0.292], [3.49, 1.075, 12.481], [9.804, 3.437, 3.474], [1.038, 12.095, 13.061]], "Si": [[10.189, 1.487, 2.796], [3.789, 2.799, 8.526], [5.93, 5.385, 3.166], [6.786, 10.942, 11.836]], "Te": [[12.502, 3.77, 10.324], [1.842, 10.174, 4.56], [0.024, 4.948, 3.161], [13.27, 7.911, 10.436], [8.856, 2.532, 11.355], [3.103, 7.979, 5.931], [0.69, 0.521, 4.89], [13.12, 6.336, 8.196], [0.672, 2.333, 6.963], [2.861, 9.414, 8.249]]}}, "structure_relaxed_by_dft": {"cubic_cell_side_angstrom": 13.298, "positions_angstrom": {"As": [[2.525, 7.228, 0.249], [4.316, 4.166, 1.142], [2.358, 1.183, 10.632], [6.067, 8.385, 4.037], [12.429, 11.626, 0.916], [3.243, 0.74, 4.06], [9.611, 8.314, 4.616], [6.625, 11.036, 8.966], [5.836, 0.679, 6.214], [11.458, 8.207, 1.572], [9.595, 7.149, 12.41], [7.914, 13.061, 4.109], [1.873, 0.626, 0.723], [12.216, 3.305, 0.572], [1.394, 11.423, 7.083], [10.856, 3.453, 5.287], [12.449, 9.248, 5.921], [3.925, 10.114, 0.11], [10.545, 6.273, 7.583], [5.777, 4.835, 10.047], [9.05, 12.268, 0.784], [5.921, 7.909, 9.83]], "S": [[12.474, 11.032, 7.328], [8.135, 10.164, 10.461], [11.096, 10.023, 4.266], [5.839, 3.463, 8.182], [9.326, 8.968, 0.329], [4.098, 5.164, 3.204], [7.603, 12.61, 6.347], [10.479, 4.377, 10.328], [2.926, 3.395, 10.265], [7.852, 9.677, 4.618], [6.586, 3.951, 1.464], [3.06, 12.677, 2.258], [3.024, 8.691, 11.874], [4.35, 12.454, 5.216], [10.445, 1.869, 8.034], [5.906, 6.66, 5.637], [10.513, 8.04, 10.429], [10.085, 8.45, 6.914], [3.872, 0.577, 8.992], [10.838, 12.361, 12.717], [7.479, 6.25, 9.559], [9.247, 3.213, 6.865], [4.284, 6.397, 9.294], [7.118, 5.114, 4.997], [11.318, 5.666, 5.508], [6.648, 1.649, 4.336], [5.066, 11.278, 10.656], [3.33, 8.724, 1.795], [7.0, 7.177, 2.413], [0.256, 7.355, 2.786], [12.174, 1.546, 2.05], [8.635, 1.189, 1.414], [10.127, 0.35, 4.416], [6.177, 9.11, 7.905], [4.394, 5.978, 13.067], [0.965, 4.09, 1.189], [11.518, 6.479, 0.14], [7.397, 12.761, 12.615], [9.266, 1.029, 9.359], [12.88, 2.126, 12.042], [2.872, 3.218, 6.721], [6.159, 9.5, 0.141], [12.905, 9.501, 0.331], [3.573, 0.761, 12.509], [9.626, 3.659, 3.372], [0.916, 12.18, 12.928]], "Si": [[10.177, 1.685, 2.761], [3.917, 2.644, 8.51], [6.218, 5.307, 3.049], [6.736, 10.845, 11.917]], "Te": [[12.987, 3.969, 10.413], [1.511, 10.217, 4.727], [0.284, 5.051, 3.308], [12.891, 8.267, 10.376], [9.27, 2.687, 11.341], [2.888, 8.047, 5.896], [0.728, 0.387, 4.975], [13.103, 6.484, 8.265], [0.721, 2.221, 7.152], [2.485, 9.208, 8.359]]}}, "run_times": ["a learned potential's quench at 0.5 K/ps in LAMMPS, 4 melts to a run, 4 runs (400 atoms): 5,717 to 7,730 s each on 4 vCPUs (AMD EPYC).", "a learned potential's quench of 6 small cells in LAMMPS (81 atoms): 196 s on 4 vCPUs (AMD EPYC).", "r²SCAN-D3 relaxation, 6 runs (81 to 82 atoms): 97 to 354 s each on 16 vCPUs (AMD EPYC, Intel Xeon).", "r²SCAN-D3 single point, 6 runs (81 to 82 atoms): 7 to 33 s each on 16 vCPUs (AMD EPYC, Intel Xeon).", "HSE06 single point, 6 runs (81 to 82 atoms): 17 to 58 s each on 16 vCPUs (AMD EPYC, Intel Xeon)."]}